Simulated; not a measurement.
{"formula": "Mo3MnB4", "space_group": "Pmm2", "property": "Bader charges", "method": {"name": "r²SCAN, with Bader's analysis of the density", "program": "our DFT code", "known_error": "In our tests on over 100 crystals, our DFT code's and VASP's mean charges of an element differed by 0.01 e in the median, and by about 0.3 e at most, in perchlorates, where our DFT code's match a calculation with all the electrons."}, "notes": ["Sites are numbered by element in the order of the structure's list, and are given only where an element's atoms differ by 0.05 e or more.", "A Bader charge is not an oxidation state: in a salt it's usually smaller, and in an alloy it also counts how the atoms share the space.", "Our own script averages the atoms' charges, and gives any maximum of the density on a bond between two like atoms of a non-metal or metalloid to those atoms.", "Electrons between the atoms, as in an electride, count as an atom's unless the density has a maximum there.", "The remaining notes are on the crystal's structure and ground state.", "r²SCAN can give a metal moments that are too large, or that the real one lacks, and can choose the wrong order."], "caution": "The crystal's structure or ground state is in some doubt; see the notes after the results.", "structure": {"cell": {"a": 3.06, "b": 3.13, "c": 8.296}, "sites": [["Mo", "1a", 0, 0, 0], ["Mo", "1b", 0, 0.5, 0.49], ["Mo", "1c", 0.5, 0, 0.7039], ["Mn", "1d", 0.5, 0.5, 0.2111], ["B", "1a", 0, 0, 0.2794], ["B", "1b", 0, 0.5, 0.7934], ["B", "1c", 0.5, 0, 0.4008], ["B", "1d", 0.5, 0.5, 0.9174]], "relaxed_in": "r²SCAN", "starting_structure": "a guess, made by putting other elements into another crystal's structure, and relaxing or resizing it with learned potentials"}, "values": {"mean_charges_e": {"Mo": 0.75, "Mn": 0.75, "B": -0.75}, "charges_of_unlike_sites_e": {"B1": -0.71, "B2": -0.75, "B3": -0.79, "B4": -0.75}, "mean_basin_volumes_Å3": {"Mo": 12.5, "Mn": 9.3, "B": 8.1}}, "ground_state": {"method": "r²SCAN", "program": "our DFT code", "energy_above_hull_meV_per_atom": 10, "magnetic_order": "ferromagnetic"}, "notes_on_the_results": {"notes": ["The remaining notes are on the crystal's structure and ground state.", "Learned potentials relaxed some other structures of this formula and put them higher, and DFT didn't calculate them, so one may still be lower."]}, "run_times": {"this_property": ["Our DFT code, r²SCAN single point with Bader charges (8 atoms, 1,024 k-points, spin-polarised): 47 s on 16 vCPUs (AMD EPYC)."]}}